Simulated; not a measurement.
{"property": "segregation of a dopant, solute or vacancy to a planar fault", "host": "Nb", "host_structure": "bcc", "fault": "coherent twin boundary on (1 1 2)", "guest": "Fe on a site of Nb", "series": ["Guests on sites of Nb at the coherent twin boundary on (1 1 2) in bcc Nb"], "definition": "A segregation energy is that of the cell with the guest at a site, less that with it at the reference, 8.8 Å from the fault's middle. A negative one means that the fault binds the guest. The crystal is mirrored across the boundary. As the clean fault relaxed, its two sides moved 0.5 Å sideways from the ideal structure's.", "method": "r²SCAN, with plane waves and PAW, in a fixed periodic cell of 156 sites, in which the faults lie 18 Å apart and the guest 9.3 Å from its images. The learned potential PET-MAD, which knows no charge, relaxed 15 starts, with the guest or its neighbours pushed off each site. r²SCAN relaxed every atom, from each ideal site, keeping each start's symmetry, with each grain's centre held sideways. The plane waves faded out smoothly about a cutoff of 510 eV, with Gaussian smearing of 0.2 eV, and energies are taken to zero width. It was relaxed on 4×4×1 k-points, and its energy is on 7×6×2 (generalised). The DFT code's search for lower electronic states ran on each final structure, on the coarser mesh, and included magnetic ones. PBEsol and RPBE repeated the main sites as single points on r²SCAN's structures, at 390 and 390 eV. The structures were scaled by 0.991 for PBEsol and 1.008 for RPBE, which brings the pure host to that functional's own volume. There is no spin–orbit coupling, and no vibration or temperature. Neighbours are listed out to 3.49 Å, or to 1.22 times the nearest one's distance if that is more.", "known_errors": "These segregation energies haven't been checked against measurements. Wider or longer cells, or denser k-meshes, moved the energies of ten substitutional solutes in nonmagnetic elemental metals by 0.005 eV (5%) on average, and at most by 0.02. Larger cells weren't tried in compounds. A search with three times the starts and no symmetry changed one of 13 cases drawn at random, none of them an interstitial, by over 0.01 eV. That was Ni in TiN, by 0.06, which can leave its site in several directions. A metal's expansion is an estimate, corrected by the finer mesh's stress and a guessed stiffness, and can differ by 0.05 Å from its relaxed structure's.", "doubts": ["Some of these results are doubtful; see the notes after them."], "segregation_energy_on_the_site_nearest_the_fault's_middle_eV": {"r2SCAN": -0.019, "PBEsol": 0.115, "RPBE": 0.057}, "agreement": "The methods disagree on the sign. They span 0.134, or 210% of their mean size.", "sites": [{"height_ang": -0.68, "segregation_energy_eV": {"r2SCAN": -0.019, "PBEsol": 0.115, "RPBE": 0.057}, "r2SCAN": {"without_the_guest": {"neighbours_ang": "1 Nb at 2.805, 2 Nb at 2.842, 2 Nb at 2.861, 1 Nb at 2.908, 4 Nb at 3.060, 1 Nb at 3.242, 2 Nb at 3.380", "bader_charge_e": 0.01}, "neighbours_ang": "1 Nb at 2.760, 2 Nb at 2.774, 1 Nb at 2.780, 1 Nb at 2.797, 1 Nb at 2.805, 2 Nb at 3.017, 2 Nb at 3.046, 1 Nb at 3.191, 2 Nb at 3.365", "move_off_the_site_ang": 0.05, "bader_charge_e": -0.65, "moment_muB": 2.49, "segregation_on_the_coarser_mesh_eV": -0.004}}, {"height_ang": -2.06, "segregation_energy_eV": {"r2SCAN": 0.02, "PBEsol": 0.102, "RPBE": 0.044}, "r2SCAN": {"without_the_guest": {"neighbours_ang": "1 Nb at 2.805, 1 Nb at 2.829, 4 Nb at 2.844, 2 Nb at 2.861, 1 Nb at 3.287, 2 Nb at 3.299, 2 Nb at 3.380", "bader_charge_e": -0.03}, "neighbours_ang": "1 Nb at 2.728, 1 Nb at 2.769, 2 Nb at 2.776, 1 Nb at 2.784, 1 Nb at 2.796, 2 Nb at 2.814, 1 Nb at 3.207, 2 Nb at 3.274, 2 Nb at 3.385", "move_off_the_site_ang": 0.07, "bader_charge_e": -0.72, "moment_muB": 2.22, "segregation_on_the_coarser_mesh_eV": 0.026}}, {"height_ang": -3.38, "segregation_energy_eV": {"r2SCAN": 0.073}, "r2SCAN": {"without_the_guest": {"neighbours_ang": "2 Nb at 2.846, 1 Nb at 2.851, 2 Nb at 2.861, 2 Nb at 2.866, 1 Nb at 2.908, 1 Nb at 3.242, 2 Nb at 3.289, 2 Nb at 3.299, 1 Nb at 3.320", "bader_charge_e": 0.02}, "neighbours_ang": "1 Nb at 2.784, 2 Nb at 2.802, 1 Nb at 2.807, 2 Nb at 2.812, 1 Nb at 2.818, 1 Nb at 2.833, 1 Nb at 3.225, 2 Nb at 3.270, 2 Nb at 3.282, 1 Nb at 3.300", "move_off_the_site_ang": 0.01, "bader_charge_e": -0.69, "moment_muB": 2.24, "segregation_on_the_coarser_mesh_eV": 0.079}}, {"height_ang": -7.44, "segregation_energy_eV": {"r2SCAN": -0.015}, "r2SCAN": {"without_the_guest": {"neighbours_ang": "5 Nb at 2.859, 3 Nb at 2.866, 1 Nb at 3.295, 4 Nb at 3.304, 1 Nb at 3.319", "bader_charge_e": 0.0}, "neighbours_ang": "1 Nb at 2.776, 5 Nb at 2.802, 1 Nb at 2.807, 1 Nb at 2.814, 1 Nb at 3.272, 5 Nb at 3.295", "move_off_the_site_ang": 0.0, "bader_charge_e": -0.72, "moment_muB": 2.18, "segregation_on_the_coarser_mesh_eV": -0.012}}, {"height_ang": -8.78, "role": "the reference", "stands_at_eV": 0.0, "r2SCAN": {"without_the_guest": {"neighbours_ang": "8 Nb at 2.861, 6 Nb at 3.305", "bader_charge_e": 0.0}, "neighbours_ang": "2 Nb at 2.786, 4 Nb at 2.798, 2 Nb at 2.811, 2 Nb at 3.285, 4 Nb at 3.295", "move_off_the_site_ang": 0.0, "bader_charge_e": -0.73, "moment_muB": 2.15}}], "relaxation_volume_at_the_reference_from_the_cell's_pressure_r2SCAN_ang3": -6.8, "clean_fault_r2SCAN": {"energy_mJ_per_m2": 239, "expansion_along_the_normal_ang": 0.03, "volume_for_each_site_ang3": 18.06}, "perfect_crystal_r2SCAN": {"space_group": "Im-3m (229)", "unstrained_cell_to_which_the_indices_refer": {"a_ang": 3.304, "b_ang": 3.304, "c_ang": 3.304, "alpha": 90.0, "beta": 90.0, "gamma": 90.0}, "bulk_modulus_at_fixed_shape_and_sites_GPa": 174}, "structures_r2SCAN": {"about": "The atoms are those nearest the guest, in Å from it, with z along the fault's normal.", "cell_ang": [[0.0, -9.344, 0.0], [8.583, 4.672, 0.0], [0.0, 0.0, 35.13]], "at_a_height_of_-0.68_ang": ["Fe 0.000 0.000 0.000", "Nb -0.533 0.000 2.707", "Nb 0.840 -2.300 -1.304", "Nb 0.840 2.300 -1.304", "Nb -2.780 0.000 0.044", "Nb 2.796 0.000 0.053", "Nb -1.040 0.000 -2.605", "Nb -1.392 2.295 1.377", "Nb -1.392 -2.295 1.377", "Nb 1.447 -2.293 1.388", "Nb 1.447 2.293 1.388", "Nb 1.813 0.000 -2.626", "Nb -2.001 2.357 -1.326", "Nb -2.001 -2.357 -1.326", "Nb 2.333 0.000 2.814", "Nb -3.415 0.000 2.762", "Nb 3.718 -2.329 -1.307", "Nb 3.718 2.329 -1.307", "Nb -0.071 -2.336 -3.972", "Nb -0.071 2.336 -3.972", "Nb 0.018 4.672 0.060", "Nb 0.383 -2.318 4.084", "Nb 0.383 2.318 4.084", "Nb -3.905 0.000 -2.640", "Nb -4.263 2.336 1.400", "Nb -4.263 -2.336 1.400"], "at_the_reference": ["Fe 0.000 0.000 0.000", "Nb 0.929 0.000 2.627", "Nb -0.929 0.000 -2.627", "Nb 0.935 -2.288 -1.312", "Nb -0.935 2.288 1.312", "Nb 0.935 2.288 -1.312", "Nb -0.935 -2.288 1.312", "Nb 2.811 0.000 -0.002", "Nb -2.811 0.000 0.002", "Nb 1.902 0.000 -2.678", "Nb -1.902 0.000 2.678", "Nb 1.905 -2.336 1.331", "Nb -1.905 2.336 -1.331", "Nb 1.905 2.336 1.331", "Nb -1.905 -2.336 -1.331", "Nb -0.004 -2.335 4.025", "Nb 0.004 -2.335 -4.025", "Nb -0.004 2.335 4.025", "Nb 0.004 2.335 -4.025", "Nb 3.810 0.000 2.682", "Nb -3.810 0.000 -2.682", "Nb -3.815 2.345 1.331", "Nb 3.815 -2.345 -1.331", "Nb 0.000 4.672 0.000", "Nb -3.815 -2.345 1.331", "Nb 3.815 2.345 -1.331"]}, "notes_on_the_results": {"doubts": ["In PBEsol the largest moments at the main sites are 0, 0.94 and 0.27 μB, unlike r²SCAN's, so its energies are of another magnetic state.", "In RPBE the largest moments at the main sites are 1.2, 1.77 and 1.46 μB, unlike r²SCAN's, so its energies are of another magnetic state."]}, "run_times": ["r²SCAN relaxation of the perfect crystal, in the DFT code (1 atoms): 10 s on 8 vCPUs (AMD EPYC).", "a search of a boundary's structures on the learned potential PET-MAD (26 atoms): 52 s on 16 vCPUs (AMD EPYC).", "r²SCAN relaxation of a fault, with single points of it and of the perfect crystal, in the DFT code (26 atoms): 2,596 s on 16 vCPUs (Intel Xeon).", "a search of a guest's sites and forms on the learned potential PET-MAD (156 atoms): 50 s on 16 vCPUs (AMD EPYC).", "r²SCAN runs of the wide cell without a guest, in the DFT code, 2 runs (156 atoms): 331 to 1,792 s each on 16 vCPUs (AMD EPYC, AMD EPYC 9755).", "r²SCAN relaxation and single point of a guest at one site, in the DFT code, 5 runs (156 atoms): 125 to 142 s each on one H100.", "PBEsol search for the perfect crystal's volume, in the DFT code (1 atoms): 4 s on 8 vCPUs (AMD EPYC).", "PBEsol single points on r²SCAN's structures, in the DFT code, 3 runs (156 atoms): 53 to 88 s each on one H100.", "RPBE search for the perfect crystal's volume, in the DFT code (1 atoms): 4 s on 8 vCPUs (AMD EPYC).", "RPBE single points on r²SCAN's structures, in the DFT code (156 atoms): 2,277 s on 16 vCPUs (AMD EPYC).", "RPBE single points on r²SCAN's structures, in the DFT code, 2 runs (156 atoms): 41 to 48 s each on one H100."]}